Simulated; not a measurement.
{"material": "Pnnm FeP₂(010) on C2/m Y₂Si₂O₇(110)", "family": "junctions of semiconductors and insulators", "design": {"substrate": "Y2Si2O7", "film": "FeP2", "fit": 1}, "method": "One abrupt interface between two stoichiometric slabs in vacuum, at 0 K, with the film strained to the substrate. Indices are on the axes of each space group's standard setting. Each crystal was relaxed beforehand in r²SCAN+rVV10 in VASP. The learned potential PET-MAD ranked its faces and endings, and with D3 chose the arrangement, and but for magnetic metals and some other magnets set the film's thinning and inner displacements and each slab's far face, which DFT holds as they are. r²SCAN+rVV10 in our DFT code (PAW, 480 eV, dipole correction) relaxed up to 6 Å on each side of the interface, and the same atoms of each slab alone, for up to three pairs of endings. The values are those of the pair with the highest work of separation less the cost of its two cuts, which is the potential's less what the bare slabs gain in DFT. Band edges are those of the unstrained bulk crystals in HSE06, plus any spin–orbit shift from r²SCAN in VASP, lined up by the atoms' potentials in each slab's middle, and followed to the interface along any field there.", "check_against_measurements": {"summary": "The valence offsets were compared with published measurements on 103 pairs, whatever face was measured, and the conduction offsets on 40, many of them derived from measured gaps. They were 0.91 and 0.93 eV off (root mean square). Half of the valence offsets were within 0.38 eV, but 19 missed by over 1 eV, and the worst by 3.9 eV. Sorted afterwards, those with a face that is said to be made neutral by a partly filled plane, or with a warning of a field, did no better than predicting no change, and those with a gap of over 6 eV were about 1.2 eV off. The work and the dipole are unchecked. About a fifth of the library was added after this comparison: most of its magnets, ordered alloys and semimetals, every crystal of over 24 atoms, and those with Pr, Nd or a noble gas.", "properties": {"valence offset": {"bar": "missed, with a mean error in a change of 0.92 eV, against a bar of 0.35 and 1.76 for predicting no change", "least_change_taken_as_resolved": "0.95 eV"}, "conduction offset": {"bar": "missed, with a mean error in a change of 0.70 eV, against a bar of 0.35 and 1.42 for predicting no change", "least_change_taken_as_resolved": "0.95 eV"}}}, "warnings": ["Nothing tests how far the two crystals would react in time, or whether this interface could be grown. Other faces, endings or oxygen contents can give very different values."], "caution": "Some of these results are doubtful; see the notes after them.", "substrate": {"formula": "Y2Si2O7", "space_group": "C2/m", "lattice_lengths_A": [6.876, 8.965, 4.718], "face": "(110)", "cells_in_the_ending": 1, "outer_planes_before_relaxing": "O₂, Y at 0.4 Å, Si at 0.9 Å, O at 1.6 Å", "on_the_relaxed_bare_face": "each element's outermost atom lies at a depth of 0.0 Å for O, 0.6 Å for Y and 0.9 Å for Si", "hse06_gap_eV": 6.62, "r2scan_rvv10_gap_without_spin_orbit_coupling_eV": 5.37, "spin_orbit_coupling_included": true, "bare_ionisation_energy_eV": 7.84, "bare_electron_affinity_eV": 1.22}, "film": {"formula": "FeP2", "space_group": "Pnnm", "lattice_lengths_A": [4.918, 5.621, 2.711], "face": "(010)", "cells_in_the_ending": 1, "outer_planes_before_relaxing": "P, Fe at 0.7 Å, P at 1.5 Å, P at 2.8 Å", "on_the_relaxed_bare_face": "each element's outermost atom lies at a depth of 0.0 Å for P and 0.9 Å for Fe", "note": "The lattice lengths are the unstrained crystal's, and the bare levels the strained film's.", "hse06_gap_eV": 1.61, "r2scan_rvv10_gap_without_spin_orbit_coupling_eV": 0.68, "spin_orbit_coupling_included": false, "bare_ionisation_energy_eV": 6.49, "bare_electron_affinity_eV": 4.88}, "fit": "4 cells of FeP₂(010) on 2 of Y₂Si₂O₇(110), with [10-1] along [1-10], in 52.9 Å² and 184 atoms; the film is strained by +3.9% and −4.6% in the plane and +0.3% along its normal", "values": {"valence_offset_eV": 2.32, "conduction_offset_eV": -2.68, "work_of_separation_J_per_m2": 0.88, "shortest_distance_across_A": 1.66, "interface_dipole_eV": 0.98, "alignment": "straddling (type I), with the lower conduction edge in FeP₂ and the higher valence edge in FeP₂"}, "standard_errors": {}, "definitions": {"valence_offset_eV": "The film's valence edge less the substrate's.", "conduction_offset_eV": "The film's conduction edge less the substrate's.", "work_of_separation_J_per_m2": "The energy to part the interface into two relaxed slabs, with the film still strained.", "shortest_distance_across_A": "The shortest distance between an atom of the substrate and one of the film.", "interface_dipole_eV": "How far joining raises the film's levels against the substrate's, from where a common vacuum level puts them."}, "search": ["the learned potential PET-MAD, with D3's dispersion, relaxed 32 placings, and has a work of separation of 1.07 J/m² for this one", "Y₂Si₂O₇ ends, before relaxing and in one cell of its face, in O₂, Y at 0.4 Å, Si at 0.9 Å, O at 1.6 Å", "FeP₂ ends, before relaxing and in one cell of its face, in P, Fe at 0.7 Å, P at 1.5 Å, P at 2.8 Å"], "other_endings": [], "bonding": "shortest distance across 1.66 Å (P–O, the film's atom first); contacts within 1.17 times their covalent radii and 0.7 Å of both atoms' shortest: P–O 1.9 per nm² at 1.66 Å, Fe–O 1.9 per nm² at 2.26 Å, P–Y 7.6 per nm² at 2.67–3.44 Å, Fe–Y 3.8 per nm² at 3.10–3.19 Å", "structure": {"cell_A": [[-0.699, 5.606, 0.0], [-9.435, 0.0, 0.0], [0.0, 0.0, 56.0]], "symbols": "O O Y Si O O O Si Y O O O O Y Si O O O Si Y O O O O Y Si O O O Si Y O O O O Y Si O O O Si Y O O O O Y Si O O O Si Y O O O O Y Si O O O Si Y O O O O Y Si O O O Si Y O O O O Y Si O O O Si Y O O P Fe P P Fe P P Fe P P Fe P P Fe P P Fe P P Fe P P Fe P P Fe P P Fe P P Fe P P Fe P P Fe P P Fe P P Fe P P Fe P P Fe P P Fe P P Fe P P Fe P P Fe P P Fe P P Fe P P Fe P P Fe P P Fe P P Fe P P Fe P P Fe P P Fe P P Fe P P Fe P", "substrate_atoms": 88, "positions_from_the_learned_potential_A": [[-1.88, 0.4, 6.78], [-5.11, 2.73, 6.52], [-3.58, 4.12, 7.13], [-1.22, 1.7, 7.46], [-2.35, 2.68, 8.19], [-0.27, 1.18, 8.72], [-4.28, 4.53, 9.13], [-4.45, 0.11, 9.84], [-2.83, 3.09, 10.33], [-1.68, 5.03, 10.63], [-3.54, 1.02, 10.84], [-1.38, 2.36, 11.98], [-3.97, 4.02, 12.01], [-2.1, 0.29, 12.41], [-0.45, 3.36, 12.88], [-1.38, 4.51, 13.59], [-4.46, 2.48, 14.06], [-2.82, 0.45, 14.52], [-3.74, 1.6, 15.23], [-2.1, 4.67, 15.71], [-0.22, 0.94, 16.1], [-2.82, 2.6, 16.13], [-0.68, 3.93, 17.37], [-3.27, 5.58, 17.4], [-1.4, 1.85, 17.79], [-4.47, 4.93, 18.27], [-4.7, 0.46, 18.98], [-3.76, 4.04, 19.44], [-2.12, 2.02, 19.91], [-3.04, 3.16, 20.62], [-0.7, 0.63, 21.09], [-4.24, 2.51, 21.49], [-2.12, 4.16, 21.52], [-4.66, 5.49, 22.83], [-1.86, 1.54, 22.87], [-0.65, 3.42, 23.18], [-3.01, 0.82, 23.78], [-3.94, 1.97, 24.53], [-2.9, 5.44, 24.85], [-1.15, 3.52, 25.39], [-2.09, 4.67, 26.08], [-4.71, 2.48, 26.56], [-3.2, 4.03, 27.09], [-0.46, 0.14, 26.89], [-6.6, 0.4, 6.78], [-0.39, 2.73, 6.52], [-8.3, 4.12, 7.13], [-5.94, 1.7, 7.46], [-7.07, 2.68, 8.19], [-4.98, 1.18, 8.72], [-8.99, 4.53, 9.13], [-9.17, 0.11, 9.84], [-7.54, 3.09, 10.33], [-6.39, 5.03, 10.63], [-8.26, 1.02, 10.84], [-6.1, 2.36, 11.98], [-8.69, 4.02, 12.01], [-6.82, 0.29, 12.41], [-5.17, 3.36, 12.88], [-6.1, 4.51, 13.59], [-9.17, 2.48, 14.06], [-7.54, 0.45, 14.52], [-8.46, 1.6, 15.23], [-6.82, 4.67, 15.71], [-4.94, 0.94, 16.1], [-7.54, 2.6, 16.13], [-5.4, 3.93, 17.37], [-7.99, 5.58, 17.4], [-6.12, 1.85, 17.79], [-9.19, 4.93, 18.27], [-9.41, 0.46, 18.98], [-8.48, 4.04, 19.44], [-6.84, 2.02, 19.91], [-7.76, 3.16, 20.62], [-5.42, 0.63, 21.09], [-8.96, 2.51, 21.49], [-6.84, 4.16, 21.52], [-9.32, 5.42, 22.39], [-6.49, 1.46, 22.86], [-5.37, 3.42, 23.21], [-7.78, 0.7, 23.44], [-8.7, 1.81, 24.18], [-8.07, 5.02, 24.42], [-5.84, 4.16, 25.4], [-7.12, 5.11, 25.78], [-8.96, 2.01, 26.28], [-8.0, 4.17, 26.88], [-6.54, 1.08, 26.16], [-3.08, 4.01, 49.48], [-3.29, 1.96, 48.65], [-1.24, 1.24, 48.06], [-3.77, 2.6, 46.66], [-0.74, 0.48, 45.96], [-2.76, 1.16, 45.23], [-3.13, 3.97, 43.9], [-3.27, 1.88, 43.17], [-1.23, 1.19, 42.44], [-3.76, 2.59, 41.08], [-0.74, 0.48, 40.35], [-2.78, 1.17, 39.62], [-3.13, 3.97, 38.26], [-3.27, 1.88, 37.53], [-1.23, 1.19, 36.8], [-3.76, 2.59, 35.44], [-0.74, 0.48, 34.71], [-2.78, 1.17, 33.98], [-3.13, 3.97, 32.64], [-3.26, 1.87, 31.91], [-1.23, 1.19, 31.19], [-3.79, 2.58, 29.83], [-0.76, 0.54, 29.11], [-2.81, 1.18, 28.36], [-5.27, 2.61, 49.48], [-5.48, 0.56, 48.65], [-4.12, 5.45, 48.06], [-5.95, 1.19, 46.66], [-3.62, 4.69, 45.96], [-5.65, 5.36, 45.23], [-5.31, 2.57, 43.9], [-5.45, 0.48, 43.17], [-4.11, 5.4, 42.44], [-5.94, 1.19, 41.08], [-3.62, 4.68, 40.35], [-5.66, 5.38, 39.62], [-5.31, 2.57, 38.26], [-5.45, 0.48, 37.53], [-4.11, 5.4, 36.8], [-5.94, 1.19, 35.44], [-3.62, 4.68, 34.71], [-5.66, 5.38, 33.98], [-5.29, 2.56, 32.65], [-5.45, 0.49, 31.92], [-4.11, 5.38, 31.18], [-5.94, 1.22, 29.82], [-3.61, 4.67, 29.12], [-5.6, 5.38, 28.39], [-7.45, 1.21, 49.48], [-8.36, 4.77, 48.65], [-6.31, 4.05, 48.06], [-8.84, 5.4, 46.66], [-5.8, 3.29, 45.96], [-7.83, 3.96, 45.23], [-7.5, 1.17, 43.9], [-8.34, 4.68, 43.17], [-6.29, 3.99, 42.44], [-8.83, 5.39, 41.08], [-5.8, 3.28, 40.35], [-7.84, 3.97, 39.62], [-7.5, 1.17, 38.26], [-8.34, 4.68, 37.53], [-6.29, 3.99, 36.8], [-8.83, 5.39, 35.44], [-5.8, 3.28, 34.71], [-7.84, 3.97, 33.98], [-7.47, 1.16, 32.65], [-8.34, 4.69, 31.91], [-6.29, 4.01, 31.23], [-8.83, 5.46, 29.8], [-5.82, 3.34, 29.25], [-7.75, 3.94, 28.52], [-0.9, 5.41, 49.48], [-1.11, 3.37, 48.65], [-8.49, 2.65, 48.06], [-1.58, 4.0, 46.66], [-7.99, 1.88, 45.96], [-0.58, 2.56, 45.23], [-0.94, 5.37, 43.9], [-1.08, 3.28, 43.17], [-8.48, 2.59, 42.44], [-1.58, 3.99, 41.08], [-7.99, 1.88, 40.35], [-0.59, 2.57, 39.62], [-0.94, 5.37, 38.26], [-1.08, 3.28, 37.53], [-8.48, 2.59, 36.8], [-1.58, 3.99, 35.44], [-7.99, 1.88, 34.71], [-0.59, 2.57, 33.98], [-0.94, 5.38, 32.64], [-1.09, 3.3, 31.93], [-8.49, 2.6, 31.25], [-1.62, 4.07, 29.9], [-8.0, 1.95, 29.27], [-0.59, 2.66, 28.62]], "relaxed_positions_A": [[-1.88, 0.4, 6.78], [-5.11, 2.73, 6.52], [-3.58, 4.12, 7.13], [-1.22, 1.7, 7.46], [-2.35, 2.68, 8.19], [-0.27, 1.18, 8.72], [-4.28, 4.53, 9.13], [-4.45, 0.11, 9.84], [-2.83, 3.09, 10.33], [-1.68, 5.03, 10.63], [-3.54, 1.02, 10.84], [-1.38, 2.36, 11.98], [-3.97, 4.02, 12.01], [-2.1, 0.29, 12.41], [-0.45, 3.36, 12.88], [-1.38, 4.51, 13.59], [-4.46, 2.48, 14.06], [-2.82, 0.45, 14.52], [-3.74, 1.6, 15.23], [-2.1, 4.67, 15.71], [-0.22, 0.94, 16.1], [-2.82, 2.6, 16.13], [-0.68, 3.93, 17.37], [-3.27, 5.58, 17.4], [-1.4, 1.85, 17.79], [-4.47, 4.93, 18.27], [-4.7, 0.46, 18.98], [-3.76, 4.04, 19.44], [-2.12, 2.02, 19.91], [-3.04, 3.16, 20.62], [-0.7, 0.63, 21.09], [-4.24, 2.51, 21.49], [-2.12, 4.16, 21.52], [-4.67, 5.49, 22.81], [-1.86, 1.53, 22.86], [-0.67, 3.42, 23.19], [-3.0, 0.81, 23.76], [-3.93, 1.97, 24.51], [-2.91, 5.4, 24.8], [-1.12, 3.54, 25.39], [-2.08, 4.7, 26.07], [-4.67, 2.5, 26.55], [-3.19, 4.05, 27.08], [-0.48, 0.21, 26.84], [-6.6, 0.4, 6.78], [-0.39, 2.73, 6.52], [-8.3, 4.12, 7.13], [-5.94, 1.7, 7.46], [-7.07, 2.68, 8.19], [-4.98, 1.18, 8.72], [-8.99, 4.53, 9.13], [-9.17, 0.11, 9.84], [-7.54, 3.09, 10.33], [-6.39, 5.03, 10.63], [-8.26, 1.02, 10.84], [-6.1, 2.36, 11.98], [-8.69, 4.02, 12.01], [-6.82, 0.29, 12.41], [-5.17, 3.36, 12.88], [-6.1, 4.51, 13.59], [-9.17, 2.48, 14.06], [-7.54, 0.45, 14.52], [-8.46, 1.6, 15.23], [-6.82, 4.67, 15.71], [-4.94, 0.94, 16.1], [-7.54, 2.6, 16.13], [-5.4, 3.93, 17.37], [-7.99, 5.58, 17.4], [-6.12, 1.85, 17.79], [-9.19, 4.93, 18.27], [-9.41, 0.46, 18.98], [-8.48, 4.04, 19.44], [-6.84, 2.02, 19.91], [-7.76, 3.16, 20.62], [-5.42, 0.63, 21.09], [-8.96, 2.51, 21.49], [-6.84, 4.16, 21.52], [-9.32, 5.42, 22.39], [-6.49, 1.46, 22.86], [-5.38, 3.42, 23.2], [-7.78, 0.7, 23.44], [-8.7, 1.82, 24.16], [-8.09, 5.03, 24.45], [-5.87, 4.15, 25.4], [-7.12, 5.13, 25.78], [-8.89, 2.04, 26.27], [-8.01, 4.26, 26.94], [-6.49, 1.11, 26.11], [-3.08, 4.04, 49.55], [-3.28, 2.0, 48.71], [-1.23, 1.28, 48.13], [-3.76, 2.63, 46.73], [-0.73, 0.51, 46.03], [-2.76, 1.19, 45.3], [-3.12, 4.0, 43.96], [-3.26, 1.91, 43.23], [-1.22, 1.22, 42.5], [-3.75, 2.62, 41.15], [-0.73, 0.51, 40.42], [-2.77, 1.2, 39.69], [-3.12, 4.0, 38.33], [-3.26, 1.91, 37.6], [-1.22, 1.22, 36.87], [-3.75, 2.62, 35.51], [-0.73, 0.51, 34.78], [-2.77, 1.2, 34.05], [-3.13, 3.99, 32.71], [-3.25, 1.89, 31.97], [-1.23, 1.24, 31.23], [-3.77, 2.58, 29.87], [-0.76, 0.58, 29.19], [-2.8, 1.18, 28.39], [-5.26, 2.64, 49.55], [-5.47, 0.59, 48.71], [-4.12, 5.48, 48.13], [-5.95, 1.23, 46.73], [-3.61, 4.72, 46.03], [-5.64, 5.39, 45.3], [-5.3, 2.6, 43.96], [-5.45, 0.51, 43.23], [-4.1, 5.43, 42.5], [-5.94, 1.22, 41.15], [-3.61, 4.72, 40.42], [-5.65, 5.41, 39.69], [-5.3, 2.6, 38.33], [-5.45, 0.51, 37.6], [-4.1, 5.43, 36.87], [-5.94, 1.22, 35.51], [-3.61, 4.72, 34.78], [-5.65, 5.41, 34.05], [-5.29, 2.59, 32.72], [-5.44, 0.51, 31.99], [-4.11, 5.41, 31.23], [-5.91, 1.21, 29.87], [-3.61, 4.69, 29.21], [-5.58, 5.37, 28.42], [-7.44, 1.24, 49.55], [-8.35, 4.8, 48.71], [-6.3, 4.08, 48.13], [-8.83, 5.43, 46.73], [-5.8, 3.32, 46.03], [-7.82, 3.99, 45.3], [-7.49, 1.2, 43.96], [-8.33, 4.72, 43.23], [-6.29, 4.03, 42.5], [-8.82, 5.43, 41.15], [-5.8, 3.31, 40.42], [-7.84, 4.01, 39.69], [-7.49, 1.2, 38.33], [-8.33, 4.72, 37.6], [-6.29, 4.03, 36.87], [-8.82, 5.43, 35.51], [-5.8, 3.31, 34.78], [-7.84, 4.01, 34.05], [-7.47, 1.19, 32.71], [-8.32, 4.71, 31.96], [-6.28, 4.04, 31.28], [-8.84, 5.48, 29.84], [-5.85, 3.34, 29.3], [-7.73, 3.97, 28.55], [-0.89, 5.44, 49.55], [-1.1, 3.4, 48.71], [-8.49, 2.68, 48.13], [-1.58, 4.03, 46.73], [-7.98, 1.92, 46.03], [-0.57, 2.59, 45.3], [-0.94, 5.41, 43.96], [-1.08, 3.31, 43.23], [-8.47, 2.62, 42.5], [-1.57, 4.02, 41.15], [-7.98, 1.91, 40.42], [-0.58, 2.6, 39.69], [-0.94, 5.41, 38.33], [-1.08, 3.31, 37.6], [-8.47, 2.62, 36.87], [-1.57, 4.02, 35.51], [-7.98, 1.91, 34.78], [-0.58, 2.6, 34.05], [-0.92, 5.41, 32.7], [-1.1, 3.34, 32.0], [-8.5, 2.63, 31.29], [-1.59, 4.08, 29.94], [-7.98, 1.99, 29.32], [-0.58, 2.68, 28.6]], "largest_force_eV_per_A": 0.065}, "notes_on_the_results": {"warnings": ["Alone, the slab of FeP₂ has states deep in its gap, as a face that isn't fully reconstructed does. Its bare levels, the dipole and the work may therefore be far from a real surface's, and so may the line-up where the crystals hardly bond.", "The joined cell has next to no gap in r²SCAN, so the offsets depend on how the states there are filled.", "The joined cell has rearranged, moving an atom of O in Y₂Si₂O₇ by 1.6 Å, and another search could end elsewhere."]}, "run_times": ["structure search with the learned potential PET-MAD and D3 (184 atoms): 630 s on 16 vCPUs (AMD EPYC).", "r²SCAN+rVV10 potentials and edges of a bulk crystal in our DFT code, 2 runs (6 to 11 atoms): 6 to 7 s each on 16 vCPUs (AMD EPYC).", "HSE06 band edges of a bulk crystal in our DFT code, 2 runs (6 to 11 atoms): 6 to 8 s each on 16 vCPUs (AMD EPYC).", "r²SCAN+rVV10 relaxation of a slab in our DFT code, 3 runs (88 to 184 atoms): 56 to 588 s each on 16 vCPUs (AMD EPYC, Intel Xeon).", "r²SCAN+rVV10 single point of a slab in our DFT code, 3 runs (88 to 184 atoms): 23 to 310 s each on 16 vCPUs (AMD EPYC, Intel Xeon)."]}